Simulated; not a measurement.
{"formula": "Fr2RbAsCl6", "space_group": "Fm-3m", "property": "orbital make-up of the electronic states", "method": {"name": "r²SCAN+rVV10, with Löwdin's projections of the states", "program": "our DFT code", "known_error": "In our tests on 61 crystals, our DFT code and VASP agreed within 0.05 eV on a centre and 1 point on a share nine times in ten, but another choice of orbitals often changes a share by 10 to 60% of itself, and typically moves a centre by 0.1 eV, or by 0.3 for an early metal's d and 0.7 for a metal's p."}, "notes": ["Our DFT code projects the states on free atoms' orbitals, made orthogonal by Löwdin's method, and our own script averages over energy, so counts and shares are approximate.", "A shell's centre is the mean energy of the middle 80% of its filled states, over all its element's atoms, and its marks are the means around their 10% and 90% points. Its count includes its share of the bonds, so a formally empty shell has one too.", "Energies are from the valence-band top, and states are counted down to −17 eV. A shell may have gaps between its marks, so its centre is a mean and needn't be a level. Weight in a distant band can pull a mark far out, and the centre too.", "The shares of the highest filled and the lowest empty state are means over any states that are degenerate with them. Those within 0.3 eV can differ, since a flatter band nearby can outweigh that state.", "The rest of the states lies in shells that aren't named, such as most elements' outer s, or in no orbital, as between the atoms. Most metals' empty p shells aren't projected on, so their neighbours' counts and shares take in part of that weight.", "These states are calculated without spin–orbit coupling, which would split Rb 4p.", "The remaining notes are on the crystal's structure and ground state.", "Nearly all the compounds of Fr from which the hull is built are copies of like elements' compounds, so a missing competing phase is likelier than usual.", "The gap of a halide in r²SCAN+rVV10 is typically 25 to 35% too narrow, by our tests."], "values": {"filled_shells": {"Rb 4p": {"electrons_per_atom": 6.0, "centre_eV": -9.3, "lower_mark_eV": -9.6, "upper_mark_eV": -9.0}, "As 4s": {"electrons_per_atom": 2.0, "centre_eV": -8.92, "lower_mark_eV": -15.3, "upper_mark_eV": -0.2}, "As 4p": {"electrons_per_atom": 2.2, "centre_eV": null, "lower_mark_eV": null, "upper_mark_eV": -4.0}, "Cl 3p": {"electrons_per_atom": 5.6, "centre_eV": -1.92, "lower_mark_eV": -3.8, "upper_mark_eV": -1.0}}, "shares_within_0.3_eV_of_the_valence_band_top_percent": {"Cl 3p": 76, "As 4s": 21, "the rest": 3}, "shares_within_0.3_eV_of_the_conduction_band_bottom_percent": {"As 4p": 55, "Cl 3p": 24, "the rest": 21}, "shares_of_the_highest_filled_state_percent": {"Cl 3p": 77, "As 4s": 21, "the rest": 3}, "shares_of_the_lowest_empty_state_percent": {"As 4p": 53, "Cl 3p": 20, "the rest": 27}}, "structure": {"cell": {"a": 11.063}, "sites": [["Fr", "8c", 0.25, 0.25, 0.25], ["Rb", "4a", 0, 0, 0], ["As", "4b", 0.5, 0.5, 0.5], ["Cl", "24e", 0.2751, 0, 0]], "relaxed_in": "r²SCAN+rVV10", "starting_structure": "a guess, made by putting other elements into another crystal's structure, with its cell estimated from like compounds, by learned potentials and a fit to DFT's volumes"}, "ground_state": {"method": "r²SCAN+rVV10", "program": "our DFT code", "energy_above_hull_meV_per_atom": 39, "magnetic_order": "none"}, "notes_on_the_results": {"notes": ["Part of As 4p lies far down, among the s bands, which pull its lower mark down to −14.4 eV, and can pull its centre too, which comes out at −5.40 eV, so neither is given as a value.", "The highest energy at which Rb 4p holds most of the states is −8.94 eV, and the next band begins 2.85 eV above that."]}, "run_times": {"this_property": ["Our DFT code, r²SCAN+rVV10 single point with density of states (10 atoms, 4×4×4 k-mesh, 9×9×9 k-mesh for the density of states): 38 s on 16 vCPUs (Intel Xeon)."]}}